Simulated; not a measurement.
{"reaction": "RuCp2 + CH3OH → Ru(CH3O)Cp + CpH", "what": "Protolysis in the gas: the CH3O of CH3OH takes the place of Cp on Ru, and that leaves with its H.", "abbreviations": {"CpH": "cyclopentadiene, C5H6", "Cp": "cyclopentadienyl, C5H5"}, "about": "One reaction of two uncharged molecules in the gas. The first is a precursor for atomic layer or chemical vapour deposition, a fragment of one or the product of its earlier exchanges, and the other a co-reactant, etchant, by-product or radical that it may meet. Such reactions run where doses overlap, and are only analogues of those on a surface. The reaction was listed by rule, so the same pair may react faster in another way, and its molecules may never have been made. Each is taken as a monomer, though some, such as BH3 and many of Al's, dimerise. Formulas show which atoms are joined, and no multiple bonds.", "method": {"program": "PySCF 2.15.1, in Gaussian basis sets with density fitting. Elements beyond Kr have scalar-relativistic core potentials, and lighter ones no relativity.", "search": "The learned potential OrbMol-v2 searched each molecule's shapes, conformers and spins. It sought the path from random guesses with the bonds half made, and by drawing the free molecules together, and followed each saddle down on both sides. Isomers of one complex are taken to interconvert freely.", "structures": "The lowest few forms of each molecule and the lowest path's saddles were relaxed in ωB97X-D3(BJ), in def2-TZVP with def2-SVP on C and H. So were that path's intermediates, and the reactants' complex and the deepest one where the potential binds them by over 34 kJ/mol, in one whole spin. That functional also gave the harmonic vibrations (by finite differences), the dipoles, the Mayer bond orders and the Hirshfeld charges, whose free atoms are spherical, spin-restricted Hartree–Fock ones.", "energies": "Single points on those structures in def2-TZVPD, with no counterpoise correction. ωB97M-V is the main method, and each molecule has the spin that is lowest in it. Open shells are unrestricted, and so is a singlet saddle, pair's complex or molecule with a partly filled d shell, where ωB97X-D3(BJ) finds that lower. Those states were tested for stability only in that functional, from which the others start. The d⁰ molecules of Cr, Ru and Os were tested too, unless a doubt says otherwise, but are taken as open shells only where all four functionals prefer that by 8 kJ/mol or more, since exact exchange favours it. Other singlet molecules are restricted and untested. r²SCAN has no exact exchange, and usually puts barriers too low. Spin–orbit coupling is left out, but for the levels of free O, OH and halogen atoms, which are from separate first-order PBE0 runs in our DFT code.", "thermal_terms": "Ideal gases at 1 bar, of rigid rotors with unscaled harmonic vibrations, each in one conformer. The entropy of modes under about 100 cm⁻¹ is damped by Grimme's formula. All the methods share these terms.", "rates": "Transition-state theory from the free reactants over each saddle, with Eckart's tunnelling. That is in series with their meeting, as hard spheres 5 Å across, and with the products' parting, by detailed balance with such a meeting (or for a single product, with its falling apart at kT/h). They're forward rates, in the limit of high pressure, with any complex in a steady state. An error of 10 kJ/mol changes one eightfold at 300 °C. The shared entropies' error can be tenfold too, and isn't in the spread."}, "known_errors": ["Against measurements on small molecules, ωB97M-V missed three of our five marks. Its reaction enthalpies are off by 7 kJ/mol on average (8%) in 27 cases with no transition metal, which passed, and by 20 (24%) in 14 with one, which missed. Its 16 rates of abstraction are off threefold on average, which passed. Its 12 other rates are off twentyfold, and their changes between like cases by 106%, which missed. The worst are its only two of transition metals: Ti(NMe2)4 with NH3 is ten million times too slow, for no known reason, and Fe(CO)4 with H2, which changes spin, 20,000 times too fast. Its 20 activation energies are off by 7 kJ/mol (42%), which missed. In that order CCSD(T), which lacks that Ti case, is off by 6%, 16%, elevenfold, eightfold and 21%. Four more cases have no calculated rate. Nearly all the rates are of silanes and germanes, and none is of Mo, W, Ru, Rh or Ir, nor of an exchange between centres, a silylation, an addition to an oxo or a transfer of O.", "In 47 random cases with a rate, most of them small, a separate search from other random starts gave one over ten times higher in 1 (2%), by 300,000 times, and over ten times lower in 2.", "DFT refines only the potential's lowest saddle for a stage, unless that fails. "], "molecules": {"RuCp2": {"spin": "singlet", "reacting_bonds": ["Ru–C 2.17 Å, order 0.49; summed over that group's 5 donor atoms, 2.44"], "charges_e": ["Ru +0.30"], "dipole_D": 0.0, "symmetry_number": 10}, "CH3OH": {"spin": "singlet", "reacting_bonds": ["H–O 0.96 Å, order 0.98"], "dipole_D": 1.78, "symmetry_number": 1}, "Ru(CH3O)Cp": {"spin": "singlet", "reacting_bonds": ["Ru–O 1.85 Å, order 0.80"], "charges_e": ["Ru +0.34"], "dipole_D": 1.23, "symmetry_number": 1}, "CpH": {"spin": "singlet", "reacting_bonds": ["H–C 1.11 Å, order 0.92"], "dipole_D": 0.49, "symmetry_number": 2}}, "reaction_enthalpy_at_298_K_kJ_mol": {"ωB97M-V": 257.6, "PW6B95-D3(BJ)": 258.2, "PBE0-D3(BJ)": 256.8, "r²SCAN-D4": 237.6, "range": "20.6 kJ/mol, 8% of their mean size", "signs": "agree"}, "of_which_zero_point_kJ_mol": -5.1, "reaction_entropy_at_298_K_J_mol_K": 61.6, "ωB97M-V_reaction_free_energy_at_1_bar_kJ_mol": {"100 °C": 235.2, "200 °C": 230.0, "300 °C": 225.0, "400 °C": 220.1}, "paths": [{"whole_spin": "singlet", "tries": 208, "path": "The lowest found. A lower one may exist.", "stages": [{"saddle_between": "the reactants' complex and the products' complex, by descents on the potential, whose saddle is like this one", "imaginary_mode_cm-1": "1043i", "enthalpy_over_the_free_reactants_at_298_K_kJ_mol": {"ωB97M-V": 204.0, "PW6B95-D3(BJ)": 203.2, "PBE0-D3(BJ)": 188.9, "r²SCAN-D4": 159.5, "range": "44.5 kJ/mol, 24% of their mean size", "signs": "agree"}, "of_which_zero_point_kJ_mol": -9.8, "entropy_at_298_K_J_mol_K": -144.5, "parting": ["Ru–C 2.15 Å, order 0.49; summed over that group's 5 donor atoms, 1.39", "H–O 1.34 Å, order 0.29"], "forming": ["Ru–O 2.07 Å, order 0.46", "H–C 1.27 Å, order 0.62"], "charge_on_the_first_reactants_atoms_e": 0.15, "structure_Å": "Ru 0.00 0.00 0.00; C -1.47 -0.09 -1.58; H -2.27 -0.83 -1.58; C -1.53 1.19 -0.96; H -2.39 1.63 -0.47; C -0.23 1.80 -1.11; H 0.05 2.80 -0.76; C 0.61 0.89 -1.82; H 1.65 1.05 -2.10; C -0.15 -0.30 -2.09; H 0.20 -1.19 -2.61; C 0.70 -0.14 2.88; H 0.10 -0.13 3.80; C 0.96 0.96 2.09; H 0.64 1.99 2.30; C 1.83 0.56 1.00; H 2.41 1.24 0.38; C 1.93 -0.85 1.05; H 2.60 -1.45 0.43; C 1.26 -1.34 2.28; H 1.70 -2.14 2.89; C -2.04 -1.58 1.50; H -2.74 -0.97 0.90; H -2.50 -2.57 1.66; H -1.95 -1.08 2.49; O -0.79 -1.70 0.88; H 0.19 -1.81 1.78"}], "lowest_complexes_found": [{"what": "the products' complex", "enthalpy_over_the_free_reactants_at_298_K_kJ_mol": {"ωB97M-V": 151.6, "PW6B95-D3(BJ)": 148.7, "PBE0-D3(BJ)": 141.9, "r²SCAN-D4": 111.2, "range": "40.4 kJ/mol, 29% of their mean size", "signs": "agree"}, "entropy_at_298_K_J_mol_K": -157.1, "parting": ["Ru–C 2.12 Å, order 0.57; summed over that group's 5 donor atoms, 2.46", "H–O 2.19 Å, order 0.00"], "forming": ["Ru–O 2.04 Å, order 0.67", "H–C 1.10 Å, order 0.93"], "charge_on_the_first_reactants_atoms_e": 0.29}]}], "rates": {"°C": [100, 200, 300, 400], "log10_rate_constant_cm3_per_molecule_and_s": {"ωB97M-V": [-42.8, -36.4, -32.3, -29.4], "PW6B95-D3(BJ)": [-42.8, -36.3, -32.2, -29.4], "PBE0-D3(BJ)": [-42.3, -35.0, -31.0, -28.3], "r²SCAN-D4": [-39.6, -32.7, -28.5, -26.0], "range": [3.2, 3.7, 3.8, 3.4]}, "ωB97M-V_log10_chance_per_collision": [-33.4, -27.1, -23.0, -20.2], "ωB97M-V_limited_at_300_°C_by": "a saddle", "ωB97M-V_tunnelling_factor_at_the_highest_saddle": [1.0, 1.0, 1.0, 1.0]}, "run_times": ["search over shapes, conformers and spins, with the learned potential OrbMol-v2, 4 runs (6 to 21 atoms): 12 to 160 s each on 4 vCPUs (AMD EPYC).", "ωB97X-D3(BJ) relaxations and vibrations, and single points in four functionals, in PySCF, 2 runs (16 to 21 atoms): 1,878 to 1,996 s each on 8 vCPUs (AMD EPYC).", "ωB97X-D3(BJ) relaxations and vibrations, and single points in four functionals, in PySCF, 2 runs (6 to 11 atoms): 31 to 154 s each on 4 vCPUs (AMD EPYC).", "search for a reaction's path, with the learned potential OrbMol-v2, 2 runs (27 atoms): 1,776 to 2,071 s each on 16 vCPUs (AMD EPYC).", "ωB97X-D3(BJ) saddle search and vibrations, and single points in four functionals, in PySCF (27 atoms): 2,359 s on 16 vCPUs (AMD EPYC).", "ωB97X-D3(BJ) relaxation of a complex, its vibrations, and single points in four functionals, in PySCF (27 atoms): 3,364 s on 16 vCPUs (AMD EPYC)."]}